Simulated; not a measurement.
{"formula": "FrRaNbSe4", "space_group": "P2_1/m", "property": "relaxed structure and formation energy", "method": {"name": "r²SCAN+rVV10", "program": "dft", "known_error": "On compounds with a large volume per atom in our tests, it missed measured formation enthalpies by 0.06 eV per atom and volumes by 1.7% on average."}, "notes": ["The values with spin–orbit coupling rest on a further run, with no atom moved. All the others leave it out.", "The hull is built from a list of measured and predicted phases of these elements, in the same method. Most of those were relaxed by a learned potential and then loosely by DFT, which in a few left the potential's cell as it was.", "A label such as Se1 counts that element's sites, in the structure's order.", "Our list of phases has no other structure of this formula, so none was compared.", "Nearly all the compounds of Fr and Ra from which the hull is built are copies of like elements' compounds, so a missing competing phase is likelier than usual.", "The gap in r²SCAN+rVV10 is typically 20 to 30% too narrow, by our tests."], "values": {"formation_energy_eV_per_atom": -1.505, "energy_above_hull_meV_per_atom": 0, "band_gap_eV": 2.04, "gap_is_direct": false, "least_direct_gap_eV": 2.16, "density_g_per_cm3": 5.62, "volume_Å3_per_atom": 36.18, "magnetic_order": "none", "formation_energy_with_spin_orbit_eV_per_atom": -1.505, "band_gap_with_spin_orbit_eV": 2.02, "least_direct_gap_with_spin_orbit_eV": 2.14, "dimensions_of_bonding": 3, "is_polar": false, "nearest_neighbours_Å": {"Nb–Se": 2.38, "Ra–Se": 3.39, "Fr–Se": 3.73}, "neighbours": {"Fr": "10 Se at 3.73 to 4.36 Å and 1 Nb at 4.33 Å [1 more Se at 4.96 Å]", "Ra": "9 Se at 3.39 to 3.78 Å", "Nb": "4 Se (1 at 2.38, 2 at 2.39 and 1 at 2.43 Å) [NbSe₄ tetrahedron]", "Se1": "1 Nb at 2.43 Å, 4 Ra (1 at 3.40, 1 at 3.75 and 2 at 3.78 Å) and 1 Fr at 3.73 Å", "Se2": "1 Nb at 2.38 Å, 1 Ra at 3.39 Å and 3 Fr (2 at 3.76 and 1 at 3.78 Å)", "Se3": "1 Nb at 2.39 Å, 2 Ra at 3.44 and 3.62 Å and 3 Fr (1 at 3.83, 1 at 4.01 and 1 at 4.36 Å)"}, "shortest_distances_of_other_pairs_Å": {"Ra–Nb": 3.8}, "lowest_mixture_of_other_formulas": [{"formula": "Fr3NbSe4", "space_group": "Pnma", "share_of_atoms": 0.381, "formation_energy_eV_per_atom": -1.343, "structure_is_by_analogy": true}, {"formula": "Ra3Nb2Se9", "space_group": "P2_1/c", "share_of_atoms": 0.333, "formation_energy_eV_per_atom": -1.48, "structure_is_by_analogy": true}, {"formula": "RaNbSe3", "space_group": "P6_3/mmc", "share_of_atoms": 0.238, "formation_energy_eV_per_atom": -1.546, "structure_is_by_analogy": true}, {"formula": "RaSe", "space_group": "Fm-3m", "share_of_atoms": 0.048, "formation_energy_eV_per_atom": -2.251, "structure_is_by_analogy": true}], "energy_above_that_mixture_meV_per_atom": -25}, "structure": {"cell": {"a": 7.044, "b": 7.361, "c": 10.437, "beta": 110.61}, "sites": [["Fr", "2e", 0.1563, 0.25, 0.4079], ["Ra", "2e", 0.2849, 0.25, 0.9735], ["Nb", "2e", 0.6657, 0.25, 0.7902], ["Se", "2e", 0.8432, 0.25, 0.036], ["Se", "2e", 0.896, 0.25, 0.6688], ["Se", "4f", 0.4485, 0.5097, 0.7367]], "relaxed_in": "r²SCAN+rVV10", "before_relaxation": {"source": "a guess, made by putting other elements into another crystal's structure, with its cell estimated from like compounds, by learned potentials and a fit to DFT's volumes", "space_group": "P2_1/m", "cell": {"a": 7.558, "b": 7.415, "c": 10.126, "beta": 107.88}, "sites": [["Fr", "2e", 0.2039, 0.25, 0.4283], ["Ra", "2e", 0.2675, 0.25, 0.9557], ["Nb", "2e", 0.69, 0.25, 0.7976], ["Se", "2e", 0.8571, 0.25, 0.0455], ["Se", "2e", 0.8983, 0.25, 0.6591], ["Se", "4f", 0.4868, 0.5077, 0.7485]]}}, "notes_on_the_results": {"notes": ["DFT reaches this structure both by itself and after a learned potential has taken the relaxation's first steps. No distortion of lower symmetry was looked for, except any that an order of spins or orbitals brings, so the crystal may be unstable against one.", "Through its 9 Se, Ra shares faces with 2 Ra and 1 Nb, edges with 2 Ra and 3 Nb, and corners with 4 Ra. Through its 4 Se, Nb shares a face with 1 Ra, and edges with 3 Ra. That count leaves out Fr.", "The formation energy is relative to bcc Fr (a calculated form, as the solid has never been made), bcc Ra, bcc Nb and trigonal Se.", "Francium and radium have no stable isotopes, so this crystal is radioactive.", "No moments survive from a start with parallel spins.", "The band gap is indirect, from the zone-boundary point k = (0.5, 0, −0.5) to a point near k = (0.08, 0, −0.25). The least direct gap lies at a point near k = (0.36, 0, −0.28). Here k is in the reciprocal axes of the conventional cell."]}, "run_times": {"relaxation_and_ground_state": ["The learned potential PET-MAD, first guess at the structure, which DFT may not use (14 atoms): 8 s on 4 vCPUs (AMD EPYC).", "r²SCAN+rVV10 single point, 2 runs (14 atoms, spin-polarised): 35 s (24 k-points) and 49 s (3×3×3 k-mesh) on 16 vCPUs (Intel Xeon).", "r²SCAN+rVV10 single point (14 atoms, 12 k-points): 53 s on 4 vCPUs (Intel Xeon).", "r²SCAN+rVV10 relaxation, 4 runs (14 atoms): from 13 s (12 k-points, 2 steps) to 4.2 min (12 k-points, 9 steps) on 16 vCPUs, summing to 7.2 min.", "r²SCAN+rVV10 single point with band energies, 2 runs (14 atoms, 24 k-points): 18 s (bands at 75 k-points) and 50 s (bands at 27 k-points) on 16 vCPUs.", "r²SCAN+rVV10 single point with band energies, 2 runs (14 atoms, 24 k-points, bands at 10 k-points): 83 to 93 s each on 4 vCPUs (Intel Xeon).", "r²SCAN+rVV10+SOC single point with band energies (14 atoms, 12 k-points, bands at 15 k-points): 3.2 min on 16 vCPUs (Intel Xeon).", "Together these used 3.7 vCPU-hours."]}}